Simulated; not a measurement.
{"formula": "La6NiGe2S14", "space_group": "P3", "property": "surface energy and band edges", "of": {"face": "(0 0 0 1)", "terminations": ["3 La, with 3 S at 0.20 Å beneath it as cut", "Ge, with S at 0.78 Å beneath it as cut"]}, "method": {"name": "r²SCAN on a slab", "program": "dft"}, "notes": ["The cut breaks 13.0 La–S (3.08 to 3.30 Å) and 1.1 Ge–S (2.18 Å) bonds per nm², for the two new faces together.", "The slab's two sides differ, so its energy and stress are their means, and any pair of numbers is in the order of the terminations.", "The slab is bare and stoichiometric. A learned potential (PET-OMat) chose its cut.", "The remaining notes are on the crystal's structure and ground state.", "r²SCAN can choose the wrong magnetic order, or give one to a crystal that really has none."], "caution": "Some of these results are doubtful; see the notes after them.", "structure": {"cell": {"a": 10.337, "c": 5.851}, "sites": [["La", "3d", 0.1253, 0.3553, 0], ["La", "3d", 0.3545, 0.2277, 0.5008], ["Ni", "1a", 0, 0, 0.2329], ["Ge", "1b", "1/3", "2/3", 0.5802], ["Ge", "1c", "2/3", "1/3", 0.0862], ["S", "1b", "1/3", "2/3", 0.2082], ["S", "1c", "2/3", "1/3", 0.7137], ["S", "3d", 0.0857, 0.2374, 0.4669], ["S", "3d", 0.1074, 0.5869, 0.7278], ["S", "3d", 0.2378, 0.155, 0.0029], ["S", "3d", 0.5226, 0.1071, 0.2328]], "relaxed_in": "r²SCAN", "starting_structure": "a guess, made by putting other elements into another crystal's structure, and relaxing or resizing it with learned potentials", "slab": {"atoms": 69, "thickness_A": 17.6, "surface_cell": {"a": 10.34, "b": 10.34, "gamma": 120.0}}}, "values": {"mean_surface_energy_J_per_m2": null, "ionisation_energy_eV": null, "electron_affinity_eV": null}, "ground_state": {"method": "r²SCAN", "program": "dft", "energy_above_hull_meV_per_atom": 0, "magnetic_order": "ferromagnetic", "kind_of_order_is_decided_in_this_method": false}, "notes_on_the_results": {"notes": ["As cut, the slab has an electric field inside, from a polar cut or from charge that passes between its sides, and it wasn't relaxed. Another termination of this face needn't have one. Such a field tilts a slab's levels, and makes its energy depend on its thickness. So its figures are unreliable, and none is given as a value.", "The remaining notes are on the crystal's structure and ground state.", "The magnetic order is undecided, since the lowest states are too close to rank with confidence.", "The gap depends on the order: in r²SCAN and on the same k-points, another state, with opposed spins and no net moment, has a gap that is 0.11 eV wider.", "Without a U, the gap in r²SCAN of a compound with moments on an open d shell can be several times too narrow."], "on_the_method": {"known_error": "None applies, since it gives no value."}}, "run_times": {"this_property": ["The learned potential PET-OMat, first guess at the structure, which DFT may not use (23 atoms): 9 s on 4 vCPUs (Intel Xeon).", "The learned potential PET-OMat, screening and relaxations of candidate slabs, 5 runs: from 83 s (at most 96 atoms, 1 face) to 4.6 min (at most 96 atoms, 12 faces) on 16 vCPUs, summing to 12 min.", "r²SCAN single point, 21 runs (spin-polarised): from 38 s (46 atoms, 4 k-points, cell with vacuum) to 12 min (46 atoms, 240 k-points) on 16 vCPUs (Intel Xeon), summing to 81 min.", "r²SCAN single point, 4 runs (23 atoms, spin-polarised): from 44 s to 90 s (both of those: 20 k-points) on 4 vCPUs (Intel Xeon), summing to 5.0 min.", "r²SCAN single point, 4 runs (30 k-points, spin-polarised, cell with vacuum): from 14 min (115 atoms) to 33 min (138 atoms) on 32 vCPUs (Intel Xeon), summing to 82 min.", "r²SCAN relaxation in a fixed cell, 5 runs (spin-polarised, cell with vacuum): from 74 s (46 atoms, 6 k-points, 5 steps) to 7.1 min (69 atoms, 16 k-points, 9 steps) on 16 vCPUs (Intel Xeon), summing to 17 min.", "r²SCAN single point with band energies (69 atoms, 8 k-points, bands at 22 k-points, spin-polarised, cell with vacuum): 10 min on 16 vCPUs (Intel Xeon).", "r²SCAN single point with band energies (23 atoms, 16 k-points, bands at 1 k-point, spin-polarised): 26 s on 4 vCPUs (Intel Xeon).", "HSE06 single point (23 atoms, 16 k-points, spin-polarised): 57 s on 16 vCPUs (AMD EPYC).", "HSE06 single point, 2 runs (46 atoms, spin-polarised, cell with vacuum): 4.9 min (6 k-points) and 7.3 min (4 k-points) on 16 vCPUs (Intel Xeon).", "Together these used 80 vCPU-hours.", "These runs were for 8 cuts of its faces together."]}}